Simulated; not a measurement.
{"material": "P3₁21 Te(10-10) on P2₁/c ZrO₂(110)", "family": "junctions of semiconductors and insulators", "design": {"substrate": "ZrO2", "film": "Te", "fit": 1}, "method": "One abrupt interface between two stoichiometric slabs in vacuum, at 0 K, with the film strained to the substrate. Indices are on the axes of each space group's standard setting. Each crystal was relaxed beforehand in r²SCAN+rVV10 in VASP. The learned potential PET-MAD ranked its faces and endings, and with D3 chose the arrangement, and but for magnetic metals and some other magnets set the film's thinning and inner displacements and each slab's far face, which DFT holds as they are. r²SCAN+rVV10 in our DFT code (PAW, 480 eV, dipole correction) relaxed up to 6 Å on each side of the interface, and the same atoms of each slab alone, for up to three pairs of endings. The values are those of the pair with the highest work of separation less the cost of its two cuts, which is the potential's less what the bare slabs gain in DFT. Band edges are those of the unstrained bulk crystals in HSE06, plus any spin–orbit shift from r²SCAN in VASP, lined up by the atoms' potentials in each slab's middle, and followed to the interface along any field there.", "check_against_measurements": {"summary": "The valence offsets were compared with published measurements on 103 pairs, whatever face was measured, and the conduction offsets on 40, many of them derived from measured gaps. They were 0.91 and 0.93 eV off (root mean square). Half of the valence offsets were within 0.38 eV, but 19 missed by over 1 eV, and the worst by 3.9 eV. Sorted afterwards, those with a face that is said to be made neutral by a partly filled plane, or with a warning of a field, did no better than predicting no change, and those with a gap of over 6 eV were about 1.2 eV off. The work and the dipole are unchecked. About a fifth of the library was added after this comparison: most of its magnets, ordered alloys and semimetals, every crystal of over 24 atoms, and those with Pr, Nd or a noble gas.", "properties": {"valence offset": {"bar": "missed, with a mean error in a change of 0.92 eV, against a bar of 0.35 and 1.76 for predicting no change", "least_change_taken_as_resolved": "0.95 eV"}, "conduction offset": {"bar": "missed, with a mean error in a change of 0.70 eV, against a bar of 0.35 and 1.42 for predicting no change", "least_change_taken_as_resolved": "0.95 eV"}}}, "warnings": ["Nothing tests how far the two crystals would react in time, or whether this interface could be grown. Other faces, endings or oxygen contents can give very different values."], "substrate": {"formula": "ZrO2", "space_group": "P2_1/c", "lattice_lengths_A": [5.141, 5.22, 5.318], "face": "(110)", "cells_in_the_ending": 1, "outer_planes_before_relaxing": "ZrO₃, Zr at 0.5 Å, O at 0.8 Å, O at 1.5 Å", "on_the_relaxed_bare_face": "each element's outermost atom lies at a depth of 0.0 Å for O and 0.4 Å for Zr", "hse06_gap_eV": 5.2, "r2scan_rvv10_gap_without_spin_orbit_coupling_eV": 4.13, "spin_orbit_coupling_included": true, "bare_ionisation_energy_eV": 6.92, "bare_electron_affinity_eV": 1.72}, "film": {"formula": "Te", "space_group": "P3_121", "lattice_lengths_A": [4.467, 4.467, 5.95], "face": "(10-10)", "cells_in_the_ending": 1, "outer_planes_before_relaxing": "Te, Te at 1.0 Å, Te at 2.1 Å", "note": "The lattice lengths are the unstrained crystal's, and the bare levels the strained film's.", "hse06_gap_eV": 0.41, "r2scan_rvv10_gap_without_spin_orbit_coupling_eV": 0.34, "spin_orbit_coupling_included": true, "bare_ionisation_energy_eV": 4.59, "bare_electron_affinity_eV": 4.18}, "fit": "3 cells of Te(10-10) on 2 of ZrO₂(110), with [1-21-3] along [1-10], in 77.4 Å² and 174 atoms; the film is strained by +1.4% and −4.3% in the plane and +3.1% along its normal", "values": {"valence_offset_eV": 2.38, "conduction_offset_eV": -2.41, "work_of_separation_J_per_m2": 0.44, "shortest_distance_across_A": 2.64, "interface_dipole_eV": 0.05, "alignment": "straddling (type I), with the lower conduction edge in Te and the higher valence edge in Te"}, "standard_errors": {}, "definitions": {"valence_offset_eV": "The film's valence edge less the substrate's.", "conduction_offset_eV": "The film's conduction edge less the substrate's.", "work_of_separation_J_per_m2": "The energy to part the interface into two relaxed slabs, with the film still strained.", "shortest_distance_across_A": "The shortest distance between an atom of the substrate and one of the film.", "interface_dipole_eV": "How far joining raises the film's levels against the substrate's, from where a common vacuum level puts them."}, "search": ["the learned potential PET-MAD, with D3's dispersion, relaxed 32 placings, and has a work of separation of 0.48 J/m² for this one", "ZrO₂ ends, before relaxing and in one cell of its face, in ZrO₃, Zr at 0.5 Å, O at 0.8 Å, O at 1.5 Å", "Te ends, before relaxing and in one cell of its face, in Te, Te at 1.0 Å, Te at 2.1 Å", "Te is chiral, and the search may have laid it in either hand"], "other_endings": [], "bonding": "shortest distance across 2.64 Å (Te–O, the film's atom first); contacts within 1.17 times their covalent radii and 0.7 Å of both atoms' shortest: Te–Zr 2.6 per nm² at 3.10–3.28 Å", "structure": {"cell_A": [[-0.831, 7.28, 0.0], [-10.636, 0.0, 0.0], [0.0, 0.0, 56.0]], "symbols": "O O O Zr Zr O O Zr Zr O O O O O O Zr Zr O O Zr Zr O O O O O O Zr Zr O O Zr Zr O O O O O O Zr Zr O O Zr Zr O O O O O O Zr Zr O O Zr Zr O O O O O O Zr Zr O O Zr Zr O O O O O O Zr Zr O O Zr Zr O O O O O O Zr Zr O O Zr Zr O O O O O O Zr Zr O O Zr Zr O O O O O O Zr Zr O O Zr Zr O O O Te Te Te Te Te Te Te Te Te Te Te Te Te Te Te Te Te Te Te Te Te Te Te Te Te Te Te Te Te Te Te Te Te Te Te Te Te Te Te Te Te Te Te Te Te Te Te Te Te Te Te Te Te Te", "substrate_atoms": 120, "positions_from_the_learned_potential_A": [[-2.54, 4.17, 7.4], [-5.06, 4.27, 7.46], [-2.24, 7.17, 7.54], [-3.88, 2.59, 7.78], [-3.78, 5.93, 7.91], [-4.01, 0.49, 7.74], [-10.88, 2.27, 8.9], [-1.21, 4.09, 9.03], [-0.38, 0.22, 9.19], [-2.88, 2.71, 9.43], [-5.26, 5.82, 9.5], [-2.62, 5.72, 9.61], [-1.58, 0.65, 10.96], [-4.23, 0.74, 11.04], [-1.22, 3.64, 11.13], [-3.87, 6.25, 11.27], [-2.95, 2.4, 11.47], [-3.88, 4.22, 11.71], [-5.62, 5.97, 12.44], [-0.36, 0.51, 12.75], [-5.62, 3.96, 12.94], [-2.96, 6.59, 13.05], [-4.39, 2.19, 13.16], [-1.73, 2.24, 13.21], [-1.59, 4.42, 14.61], [-4.25, 4.47, 14.66], [-0.36, 0.07, 14.77], [-3.02, 2.69, 14.87], [-2.96, 6.15, 15.07], [-3.02, 0.69, 15.37], [-4.79, 2.43, 16.08], [-5.68, 4.26, 16.39], [-4.79, 0.43, 16.58], [-2.13, 3.06, 16.69], [-4.39, 5.93, 16.8], [-1.73, 5.98, 16.85], [-0.76, 0.88, 18.24], [-3.42, 0.94, 18.3], [-5.68, 3.81, 18.41], [-3.02, 6.44, 18.51], [-2.13, 2.61, 18.7], [-3.02, 4.44, 19.01], [-4.77, 6.19, 19.73], [-4.86, 0.73, 20.0], [-4.78, 4.16, 20.2], [-2.12, 6.78, 20.33], [-3.57, 2.39, 20.43], [-0.92, 2.46, 20.49], [-0.72, 4.66, 21.82], [-3.39, 4.61, 21.94], [-4.9, 0.41, 22.05], [-2.15, 2.91, 22.24], [-2.13, 6.33, 22.41], [-2.24, 0.88, 22.62], [-3.84, 2.64, 23.62], [-4.86, 4.49, 23.58], [-3.95, 0.55, 23.76], [-1.17, 3.29, 23.94], [-3.59, 6.15, 23.99], [-0.81, 6.19, 24.01], [-7.86, 4.17, 7.4], [-10.38, 4.27, 7.46], [-7.55, 7.17, 7.54], [-9.2, 2.59, 7.78], [-9.1, 5.93, 7.91], [-9.33, 0.49, 7.74], [-5.56, 2.27, 8.9], [-6.53, 4.09, 9.03], [-5.7, 0.22, 9.19], [-8.2, 2.71, 9.43], [-10.58, 5.82, 9.5], [-7.94, 5.72, 9.61], [-6.9, 0.65, 10.96], [-9.55, 0.74, 11.04], [-6.54, 3.64, 11.13], [-9.19, 6.25, 11.27], [-8.27, 2.4, 11.47], [-9.2, 4.22, 11.71], [-10.94, 5.97, 12.44], [-5.68, 0.51, 12.75], [-10.94, 3.96, 12.94], [-8.28, 6.59, 13.05], [-9.71, 2.19, 13.16], [-7.05, 2.24, 13.21], [-6.91, 4.42, 14.61], [-9.57, 4.47, 14.66], [-5.68, 0.07, 14.77], [-8.34, 2.69, 14.87], [-8.28, 6.15, 15.07], [-8.34, 0.69, 15.37], [-10.11, 2.43, 16.08], [-11.0, 4.26, 16.39], [-10.11, 0.43, 16.58], [-7.45, 3.06, 16.69], [-9.71, 5.93, 16.8], [-7.05, 5.98, 16.85], [-6.08, 0.88, 18.24], [-8.74, 0.94, 18.3], [-10.99, 3.81, 18.41], [-8.34, 6.44, 18.51], [-7.45, 2.61, 18.7], [-8.34, 4.44, 19.01], [-10.08, 6.19, 19.74], [-10.18, 0.72, 19.99], [-10.08, 4.14, 20.19], [-7.43, 6.78, 20.33], [-8.89, 2.37, 20.41], [-6.23, 2.46, 20.5], [-6.03, 4.68, 21.84], [-8.71, 4.59, 21.92], [-10.24, 0.41, 22.04], [-7.45, 2.9, 22.26], [-7.42, 6.32, 22.4], [-7.56, 0.86, 22.63], [-9.17, 2.63, 23.61], [-10.2, 4.46, 23.52], [-9.28, 0.54, 23.72], [-6.47, 3.27, 23.93], [-8.92, 6.08, 23.93], [-6.14, 6.24, 24.05], [-2.44, 4.43, 48.6], [-10.58, 5.16, 47.64], [-10.24, 0.44, 46.49], [-0.42, 3.34, 44.53], [-1.69, 6.43, 43.48], [-9.03, 6.59, 42.43], [-2.3, 4.56, 40.56], [-10.41, 5.22, 39.49], [-10.11, 0.52, 38.44], [-0.39, 3.35, 36.57], [-1.69, 6.43, 35.5], [-9.03, 6.59, 34.45], [-2.3, 4.56, 32.58], [-10.41, 5.22, 31.51], [-9.98, 0.52, 30.39], [-0.45, 3.06, 28.06], [-1.45, 6.26, 27.31], [-8.65, 6.71, 26.51], [-6.27, 6.86, 48.6], [-2.94, 0.31, 47.64], [-3.42, 2.87, 46.49], [-4.24, 5.77, 44.53], [-4.68, 1.58, 43.48], [-1.39, 1.73, 42.43], [-6.13, 6.99, 40.56], [-2.77, 0.36, 39.49], [-3.3, 2.95, 38.44], [-4.22, 5.77, 36.57], [-4.68, 1.58, 35.5], [-1.39, 1.73, 34.45], [-6.13, 6.99, 32.58], [-2.77, 0.36, 31.51], [-3.25, 2.92, 30.49], [-3.97, 5.81, 28.43], [-4.49, 1.57, 27.24], [-1.02, 1.35, 25.89], [-9.26, 2.01, 48.6], [-6.76, 2.74, 47.64], [-7.25, 5.29, 46.49], [-7.23, 0.92, 44.53], [-8.5, 4.0, 43.48], [-5.21, 4.16, 42.43], [-9.12, 2.13, 40.56], [-6.59, 2.79, 39.49], [-7.12, 5.37, 38.44], [-7.21, 0.92, 36.57], [-8.5, 4.0, 35.5], [-5.21, 4.16, 34.45], [-9.12, 2.13, 32.58], [-6.59, 2.79, 31.51], [-7.07, 5.35, 30.46], [-6.98, 0.97, 28.63], [-8.57, 3.98, 27.27], [-5.28, 4.18, 26.6]], "relaxed_positions_A": [[-2.54, 4.17, 7.4], [-5.06, 4.27, 7.46], [-2.24, 7.17, 7.54], [-3.88, 2.59, 7.78], [-3.78, 5.93, 7.91], [-4.01, 0.49, 7.74], [-10.88, 2.27, 8.9], [-1.21, 4.09, 9.03], [-0.38, 0.22, 9.19], [-2.88, 2.71, 9.43], [-5.26, 5.82, 9.5], [-2.62, 5.72, 9.61], [-1.58, 0.65, 10.96], [-4.23, 0.74, 11.04], [-1.22, 3.64, 11.13], [-3.87, 6.25, 11.27], [-2.95, 2.4, 11.47], [-3.88, 4.22, 11.71], [-5.62, 5.97, 12.44], [-0.36, 0.51, 12.75], [-5.62, 3.96, 12.94], [-2.96, 6.59, 13.05], [-4.39, 2.19, 13.16], [-1.73, 2.24, 13.21], [-1.59, 4.42, 14.61], [-4.25, 4.47, 14.66], [-0.36, 0.07, 14.77], [-3.02, 2.69, 14.87], [-2.96, 6.15, 15.07], [-3.02, 0.69, 15.37], [-4.79, 2.43, 16.08], [-5.68, 4.26, 16.39], [-4.79, 0.43, 16.58], [-2.13, 3.06, 16.69], [-4.39, 5.93, 16.8], [-1.73, 5.98, 16.85], [-0.76, 0.88, 18.24], [-3.42, 0.94, 18.3], [-5.68, 3.81, 18.41], [-3.02, 6.44, 18.51], [-2.13, 2.61, 18.7], [-3.02, 4.44, 19.01], [-4.77, 6.18, 19.74], [-4.86, 0.72, 20.0], [-4.78, 4.15, 20.19], [-2.12, 6.76, 20.33], [-3.57, 2.38, 20.43], [-0.91, 2.45, 20.49], [-0.73, 4.64, 21.83], [-3.4, 4.6, 21.95], [-4.91, 0.41, 22.04], [-2.15, 2.89, 22.23], [-2.13, 6.32, 22.42], [-2.25, 0.87, 22.6], [-3.82, 2.64, 23.64], [-4.85, 4.47, 23.57], [-3.95, 0.54, 23.75], [-1.14, 3.25, 23.94], [-3.59, 6.14, 23.99], [-0.79, 6.18, 24.02], [-7.86, 4.17, 7.4], [-10.38, 4.27, 7.46], [-7.55, 7.17, 7.54], [-9.2, 2.59, 7.78], [-9.1, 5.93, 7.91], [-9.33, 0.49, 7.74], [-5.56, 2.27, 8.9], [-6.53, 4.09, 9.03], [-5.7, 0.22, 9.19], [-8.2, 2.71, 9.43], [-10.58, 5.82, 9.5], [-7.94, 5.72, 9.61], [-6.9, 0.65, 10.96], [-9.55, 0.74, 11.04], [-6.54, 3.64, 11.13], [-9.19, 6.25, 11.27], [-8.27, 2.4, 11.47], [-9.2, 4.22, 11.71], [-10.94, 5.97, 12.44], [-5.68, 0.51, 12.75], [-10.94, 3.96, 12.94], [-8.28, 6.59, 13.05], [-9.71, 2.19, 13.16], [-7.05, 2.24, 13.21], [-6.91, 4.42, 14.61], [-9.57, 4.47, 14.66], [-5.68, 0.07, 14.77], [-8.34, 2.69, 14.87], [-8.28, 6.15, 15.07], [-8.34, 0.69, 15.37], [-10.11, 2.43, 16.08], [-11.0, 4.26, 16.39], [-10.11, 0.43, 16.58], [-7.45, 3.06, 16.69], [-9.71, 5.93, 16.8], [-7.05, 5.98, 16.85], [-6.08, 0.88, 18.24], [-8.74, 0.94, 18.3], [-10.99, 3.81, 18.41], [-8.34, 6.44, 18.51], [-7.45, 2.61, 18.7], [-8.34, 4.44, 19.01], [-10.09, 6.18, 19.75], [-10.18, 0.72, 20.0], [-10.09, 4.14, 20.19], [-7.43, 6.77, 20.33], [-8.89, 2.37, 20.42], [-6.23, 2.46, 20.5], [-6.04, 4.67, 21.84], [-8.71, 4.59, 21.92], [-10.26, 0.42, 22.04], [-7.44, 2.89, 22.26], [-7.42, 6.31, 22.4], [-7.57, 0.85, 22.61], [-9.15, 2.63, 23.63], [-10.18, 4.45, 23.52], [-9.27, 0.54, 23.72], [-6.44, 3.24, 23.91], [-8.9, 6.06, 23.95], [-6.13, 6.23, 24.05], [-2.36, 4.53, 48.45], [-10.5, 5.26, 47.49], [-10.16, 0.54, 46.34], [-0.33, 3.44, 44.39], [-1.61, 6.52, 43.33], [-8.95, 6.68, 42.28], [-2.22, 4.65, 40.42], [-10.33, 5.31, 39.34], [-10.03, 0.62, 38.29], [-0.31, 3.44, 36.43], [-1.61, 6.52, 35.35], [-8.95, 6.68, 34.3], [-2.22, 4.65, 32.44], [-10.33, 5.31, 31.36], [-9.98, 0.61, 30.27], [-0.45, 3.13, 27.92], [-1.46, 6.34, 27.34], [-8.6, 6.69, 26.5], [-6.18, 6.96, 48.45], [-2.86, 0.41, 47.49], [-3.34, 2.96, 46.34], [-4.16, 5.87, 44.39], [-4.6, 1.67, 43.33], [-1.31, 1.83, 42.28], [-6.05, 7.08, 40.42], [-2.69, 0.46, 39.34], [-3.22, 3.04, 38.29], [-4.13, 5.87, 36.43], [-4.6, 1.67, 35.35], [-1.31, 1.83, 34.3], [-6.05, 7.08, 32.44], [-2.69, 0.46, 31.36], [-3.19, 3.06, 30.37], [-4.0, 5.9, 28.45], [-4.51, 1.57, 27.34], [-1.01, 1.39, 25.81], [-9.18, 2.1, 48.45], [-6.68, 2.83, 47.49], [-7.17, 5.39, 46.34], [-7.15, 1.01, 44.39], [-8.42, 4.1, 43.33], [-5.13, 4.26, 42.28], [-9.04, 2.23, 40.42], [-6.51, 2.88, 39.34], [-7.04, 5.47, 38.29], [-7.13, 1.01, 36.43], [-8.42, 4.1, 35.35], [-5.13, 4.26, 34.3], [-9.04, 2.23, 32.44], [-6.51, 2.88, 31.36], [-7.03, 5.48, 30.35], [-7.07, 0.99, 28.65], [-8.49, 3.95, 27.32], [-5.25, 4.19, 26.63]], "largest_force_eV_per_A": 0.059}, "run_times": ["structure search with the learned potential PET-MAD and D3 (174 atoms): 227 s on 16 vCPUs (Intel Xeon).", "r²SCAN+rVV10 potentials and edges of a bulk crystal in our DFT code, 2 runs (3 to 12 atoms): 4 to 6 s each on 16 vCPUs (AMD EPYC).", "HSE06 band edges of a bulk crystal in our DFT code, 2 runs (3 to 12 atoms): 7 s each on 16 vCPUs (AMD EPYC).", "r²SCAN+rVV10 relaxation of a slab in our DFT code, 3 runs (54 to 174 atoms): 133 to 541 s each on 16 vCPUs (Intel Xeon).", "r²SCAN+rVV10 single point of a slab in our DFT code, 3 runs (54 to 174 atoms): 32 to 209 s each on 16 vCPUs (AMD EPYC, Intel Xeon)."]}